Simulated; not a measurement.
{"formula": "BaRh5P3", "space_group": "Cmcm", "property": "plasma frequency and Fermi velocity", "method": {"name": "r²SCAN", "program": "The DFT code and BoltzTraP2 26.3.1", "known_error": "In our tests on 28 metals, its plasma frequencies missed the measured ones by 13% in the median and were mostly too high, most of all in the magnets Fe and FeSn, at 1.7 and 2.6 times the measured."}, "notes": ["BoltzTraP2 interpolated the bands from 339 irreducible k-points. The sums over the Fermi surface are at 300 K, without spin–orbit coupling. The plasma frequency is Drude's, unscreened. All electrons are taken to have one mean free path λ, which isn't calculated. Correlations that make electrons heavier are left out."], "structure": {"cell": {"a": 3.888, "b": 12.244, "c": 12.383}, "sites": [["Ba", "4c", 0, 0.1593, 0.25], ["Rh", "4a", 0, 0, 0], ["Rh", "8f", 0, 0.2056, 0.5694], ["Rh", "8f", 0, 0.4396, 0.1405], ["P", "4c", 0, 0.8917, 0.25], ["P", "8f", 0, 0.3858, 0.5365]], "relaxed_in": "r²SCAN", "starting_structure": "a guess, made by putting other elements into a known structure and scaling its cell"}, "values": {"plasma_frequency_eV": 1.97, "rms_fermi_velocity_1e5_m_per_s": 2.68, "resistivity_times_mean_free_path_1e-16_ohm_m2": 36.4, "lowest_plasma_frequency_eV": 1.8, "highest_plasma_frequency_eV": 2.16, "resistivity_times_mean_free_path_along_best_axis_1e-16_ohm_m2": 31.5, "resistivity_times_mean_free_path_along_worst_axis_1e-16_ohm_m2": 39.7}, "ground_state": {"method": "r²SCAN", "program": "dft", "energy_above_hull_meV_per_atom": 75, "magnetic_order": "none"}, "notes_on_the_results": {"notes": ["The plasma frequency is 2.16 eV along a, 1.92 along b and 1.80 along c, with a root mean square of 1.97. On their own k-mesh, these sums have 0.34 states per eV and atom at the Fermi level.", "The resistivity times λ is 31.5 × 10⁻¹⁶ Ω m² along a, 39.4 along c and 39.7 along b, with a harmonic mean of 36.4."]}, "run_times": {"this_property": ["r²SCAN single point with band energies, 5 runs (18 atoms, 180 k-points): from 20 s (bands at 66 k-points) to 63 s (bands at 320 k-points) on 16 vCPUs (Intel Xeon), summing to 3.5 min.", "BoltzTraP2, band interpolation and Boltzmann transport, 3 runs (18 atoms, 8 bands): from 2 s (66 irreducible k-points) to 2 s (339 irreducible k-points) on 4 vCPUs (AMD EPYC), summing to 6 s.", "Together these used 57 vCPU-minutes."]}}